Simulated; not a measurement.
{"formula": "Mg4Pt15Sn", "space_group": "P4/mmm", "property": "Bader charges", "method": {"name": "r²SCAN, with Bader's analysis of the density", "program": "our DFT code", "known_error": "In our tests on over 100 crystals, our DFT code's and VASP's mean charges of an element differed by 0.01 e in the median, and by about 0.3 e at most, in perchlorates, where our DFT code's match a calculation with all the electrons."}, "notes": ["Sites are numbered by element in the order of the structure's list, and are given only where an element's atoms differ by 0.05 e or more.", "A Bader charge is not an oxidation state: in a salt it's usually smaller, and in an alloy it also counts how the atoms share the space.", "Our own script averages the atoms' charges, and gives any maximum of the density on a bond between two like atoms of a non-metal or metalloid to those atoms.", "Electrons between the atoms, as in an electride, count as an atom's unless the density has a maximum there.", "The values leave out spin–orbit coupling."], "structure": {"cell": {"a": 3.945, "c": 19.762}, "sites": [["Mg", "2g", 0, 0, 0.2037], ["Mg", "2g", 0, 0, 0.4009], ["Pt", "1c", 0.5, 0.5, 0], ["Pt", "2e", 0, 0.5, 0.5], ["Pt", "2h", 0.5, 0.5, 0.2032], ["Pt", "2h", 0.5, 0.5, 0.401], ["Pt", "4i", 0, 0.5, 0.1047], ["Pt", "4i", 0, 0.5, 0.3022], ["Sn", "1a", 0, 0, 0]], "relaxed_in": "r²SCAN", "starting_structure": "a guess, made by putting other elements into another crystal's structure, and relaxing or resizing it with learned potentials"}, "values": {"mean_charges_e": {"Mg": 1.66, "Pt": -0.53, "Sn": 1.23}, "charges_of_unlike_sites_e": {"Pt1": -0.49, "Pt2": -0.56, "Pt3": -0.52, "Pt4": -0.55, "Pt5": -0.48, "Pt6": -0.56}, "mean_basin_volumes_Å3": {"Mg": 4.9, "Pt": 18.3, "Sn": 13.4}}, "ground_state": {"method": "r²SCAN", "program": "our DFT code", "energy_above_hull_meV_per_atom": 2, "magnetic_order": "none"}, "run_times": {"this_property": ["Our DFT code, r²SCAN single point with Bader charges (20 atoms, 864 k-points): 61 s on 16 vCPUs (Intel Xeon)."]}}